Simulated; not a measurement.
{"series": "Ordered monolayers: R = ethyl; bare GaN(10-10); 2.43 molecules per nm²", "what_changes": "the head", "about": "These values are gathered from the members' own records, and the series may have further members that aren't given here. A pair of members is compared in the methods that have both. The methods disagree on it if two put it in opposite orders, each by more than any stated margin, and it's otherwise too close to tell if one is within that margin. Signs are counted likewise. A percentage is null where the mean size is within the margin. Agreement between methods doesn't show that they're right.", "quantities": [{"quantity": "the energy of the equation, per molecule, in eV", "methods_and_checks": ["Plane-wave PAW DFT in VASP 6.6.1, at 0 K with no vibrations. rev-vdW-DF2 relaxed the structures, and r²SCAN+rVV10, optB88-vdW and BEEF-vdW are single points on those. These calculations missed our marks against measured monolayers, as their changes of work function are off by 69 to 87%, mostly too negative, and their energies are unchecked. A second, harder search of 55 random layers found a packing over 0.1 eV lower for 3 of them, by up to 0.3 eV (16%). It moved their changes of work function, which depend strongly on the packing, by about 0.14 eV (12%) on average, and by up to 1.6 eV."], "members": [{"member": "R–COOH → RCOO* + H*", "rev-vdW-DF2": -3.52, "r²SCAN+rVV10": -3.84, "optB88-vdW": -3.71, "BEEF-vdW": -3.28}, {"member": "R–PO(OH)₂ → RPO₃H* + H*", "note": "Protons moved as it relaxed. In each cell the molecules have given 4 to the face, where by the equation they give 2. The values are of the relaxed structure.", "rev-vdW-DF2": -5.2, "r²SCAN+rVV10": -5.63, "optB88-vdW": -5.43, "BEEF-vdW": -4.87}, {"member": "R–SH → RS* + H*", "rev-vdW-DF2": -2.81, "r²SCAN+rVV10": -3.04, "optB88-vdW": -2.93, "BEEF-vdW": -2.55}], "agreement": {"margin": 0.1, "all methods": {"on_each_member's_sign": {"agree": 3, "disagree": 0}, "on_each_pair's_order": {"agree": 3, "disagree": 0}}, "r²SCAN+rVV10 against rev-vdW-DF2": {"on_each_member's_sign": {"agree": 3, "disagree": 0}, "on_each_pair's_order": {"agree": 3, "disagree": 0}, "mean_difference": -0.327, "mean_absolute_difference_as_percent_of_the_mean_size": 8.5, "mean_absolute_difference_in_changes_between_members_as_percent_of_their_mean_size": 8.4}, "optB88-vdW against rev-vdW-DF2": {"on_each_member's_sign": {"agree": 3, "disagree": 0}, "on_each_pair's_order": {"agree": 3, "disagree": 0}, "mean_difference": -0.18, "mean_absolute_difference_as_percent_of_the_mean_size": 4.7, "mean_absolute_difference_in_changes_between_members_as_percent_of_their_mean_size": 4.6}, "BEEF-vdW against rev-vdW-DF2": {"on_each_member's_sign": {"agree": 3, "disagree": 0}, "on_each_pair's_order": {"agree": 3, "disagree": 0}, "mean_difference": 0.277, "mean_absolute_difference_as_percent_of_the_mean_size": 7.2, "mean_absolute_difference_in_changes_between_members_as_percent_of_their_mean_size": 3.8}}}, {"quantity": "the change of work function, in eV", "methods_and_checks": ["Plane-wave PAW DFT in VASP 6.6.1, at 0 K with no vibrations. rev-vdW-DF2 relaxed the structures, and r²SCAN+rVV10, optB88-vdW and BEEF-vdW are single points on those. These calculations missed our marks against measured monolayers, as their changes of work function are off by 69 to 87%, mostly too negative, and their energies are unchecked. A second, harder search of 55 random layers found a packing over 0.1 eV lower for 3 of them, by up to 0.3 eV (16%). It moved their changes of work function, which depend strongly on the packing, by about 0.14 eV (12%) on average, and by up to 1.6 eV."], "members": [{"member": "R–COOH → RCOO* + H*", "rev-vdW-DF2": -1.38, "r²SCAN+rVV10": -1.36, "optB88-vdW": -1.37, "BEEF-vdW": -1.28}, {"member": "R–PO(OH)₂ → RPO₃H* + H*", "note": "Protons moved as it relaxed. In each cell the molecules have given 4 to the face, where by the equation they give 2. The values are of the relaxed structure.", "rev-vdW-DF2": 0.45, "r²SCAN+rVV10": 0.57, "optB88-vdW": 0.47, "BEEF-vdW": 0.62}, {"member": "R–SH → RS* + H*", "rev-vdW-DF2": -0.76, "r²SCAN+rVV10": -0.72, "optB88-vdW": -0.75, "BEEF-vdW": -0.66}], "agreement": {"margin": 0.3, "all methods": {"on_each_member's_sign": {"agree": 3, "disagree": 0}, "on_each_pair's_order": {"agree": 3, "disagree": 0}}, "r²SCAN+rVV10 against rev-vdW-DF2": {"on_each_member's_sign": {"agree": 3, "disagree": 0}, "on_each_pair's_order": {"agree": 3, "disagree": 0}, "mean_difference": 0.06, "mean_absolute_difference_as_percent_of_the_mean_size": 6.9, "mean_absolute_difference_in_changes_between_members_as_percent_of_their_mean_size": 5.5}, "optB88-vdW against rev-vdW-DF2": {"on_each_member's_sign": {"agree": 3, "disagree": 0}, "on_each_pair's_order": {"agree": 3, "disagree": 0}, "mean_difference": 0.0133, "mean_absolute_difference_as_percent_of_the_mean_size": 1.5, "mean_absolute_difference_in_changes_between_members_as_percent_of_their_mean_size": 0.5}, "BEEF-vdW against rev-vdW-DF2": {"on_each_member's_sign": {"agree": 3, "disagree": 0}, "on_each_pair's_order": {"agree": 3, "disagree": 0}, "mean_difference": 0.123, "mean_absolute_difference_as_percent_of_the_mean_size": 14.3, "mean_absolute_difference_in_changes_between_members_as_percent_of_their_mean_size": 3.8}}}]}